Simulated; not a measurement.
{"formula": "Ba3Pd4Al4", "space_group": "Immm", "property": "Bader charges", "method": {"name": "r²SCAN, with Bader's analysis of the density", "program": "our DFT code", "known_error": "In our tests on over 100 crystals, our DFT code's and VASP's mean charges of an element differed by 0.01 e in the median, and by about 0.3 e at most, in perchlorates, where our DFT code's match a calculation with all the electrons."}, "notes": ["Sites are numbered by element in the order of the structure's list, and are given only where an element's atoms differ by 0.05 e or more.", "A Bader charge is not an oxidation state: in a salt it's usually smaller, and in an alloy it also counts how the atoms share the space.", "Our own script averages the atoms' charges, and gives any maximum of the density on a bond between two like atoms of a non-metal or metalloid to those atoms.", "Electrons between the atoms, as in an electride, count as an atom's unless the density has a maximum there."], "caution": "The crystal's structure or ground state is in some doubt; see the notes after the results.", "structure": {"cell": {"a": 4.411, "b": 7.681, "c": 14.763}, "sites": [["Ba", "2a", 0, 0, 0], ["Ba", "4j", 0.5, 0, 0.3869], ["Pd", "4h", 0, 0.2307, 0.5], ["Pd", "4i", 0, 0, 0.2214], ["Al", "8l", 0, 0.3113, 0.3162]], "relaxed_in": "r²SCAN", "starting_structure": "a guess, made by putting other elements into a known structure and scaling its cell"}, "values": {"mean_charges_e": {"Ba": 1.15, "Pd": -1.67, "Al": 0.8}, "charges_of_unlike_sites_e": {"Ba1": 1.21, "Ba2": 1.13, "Pd1": -1.27, "Pd2": -2.07}, "mean_basin_volumes_Å3": {"Ba": 24.4, "Pd": 29.1, "Al": 15.1}}, "ground_state": {"method": "r²SCAN", "program": "our DFT code", "energy_above_hull_meV_per_atom": 94, "magnetic_order": "none"}, "notes_on_the_results": {"notes": ["The remaining notes are on the crystal's structure and ground state.", "Another structure of this formula, one built by analogy with a form of Ba₃Pt₄Al₄, in space group Cmcm, lies 90 meV per atom below the crystal."]}, "run_times": {"this_property": ["Our DFT code, r²SCAN single point with Bader charges (11 atoms, 432 k-points): 11 s on 16 vCPUs (AMD EPYC)."]}}